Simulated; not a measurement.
{"series": "Thermal ALD from Mo(N(CH3)2)4 and SiCl4 and then H2", "what_changes": "the film or its face", "about": "These values are gathered from the members' own records, and the series may have further members that aren't given here. A pair of members is compared in the methods that have both. The methods disagree on it if two put it in opposite orders, each by more than any stated margin, and it's otherwise too close to tell if one is within that margin. Signs are counted likewise. A percentage is null where the mean size is within the margin. Agreement between methods doesn't show that they're right.", "quantities": [{"quantity": "the lowest temperature at which the precursor by itself goes on depositing its metal, or a carbide, nitride, oxide or phosphide of it, in K", "methods_and_checks": ["Our own mean-field simulations of thermal ALD on one face of the film, every 25 °C from 50 to 650 °C, with rate constants from plane-wave DFT: rev-vdW-DF2's structures and vibrations, and each functional's single points. Doses are 10 Pa of the precursor for 2 s and 100 Pa of each co-reactant for 10 s. optB88-vdW is close kin to rev-vdW-DF2, and RPBE has no dispersion, which can give a molecule a false barrier to landing. The model has only the film's own surface and buries free carbon only where a quantity says so, so it can miss the decomposition that ends a real window. It assumes that by-products never return, so that an uphill cycle can run, that a dose of Si or B limits itself, and that just one layer of a compound film can react in a cycle, and mixes freely. It also assumes that H and a co-reactant's own species don't crowd the precursor's, though in DFT's layers they do. Many windows rest on that, so a note gives rev-vdW-DF2's value with shared crowding where it differs. Each cycle has its own list of steps, whose choice can change a carbon-bearing precursor's growth hundreds of times, and decide whether there is any. A full layer can jam, since a step's products need their whole size in it, which can give a false lack of growth. Growth can be very sensitive to those sizes: making one residue 7% smaller cut one cycle's a hundredfold, and giving fragments that differ only in H their own sizes, in place of one, moved some onsets by over 200 K, in several functionals alike. Growth counts as the film's where it's near its composition, the precursor doesn't go on depositing with its residues, and no one foreign solid stays favoured, with over one atom a nm² of its foreign elements on the face, through all the doses (in unlimited growth, the precursor's) of the last cycle, or of most of the last ones where they swing. One usually is after some dose, so a real film may be impure. Growth doesn't count as self-limited where a longer dose of the precursor, or of a co-reactant with Al or Zn, was found to raise the deposit steeply, to several layers. All four functionals put every checked deposition from a halide, a carbonyl or RuO4 too far uphill, by about half of its enthalpy's mean size, so a lack of growth, or etching, may be false even where they agree. This model missed our pass mark against published processes (70% of each outcome right, and temperatures within 50 K, better than guessing their median and 75% in order). So did an earlier version, whose cases guided its changes. It ran at its own doses, on flat faces, and is fitted to no case, but wasn't built blind to any. Growth counted, self-limited or not, at any temperature that the paper tried, unless one foreign solid stayed favoured. The figures are rev-vdW-DF2's. Its new cases are too few for a pass. Of 6 processes that grew the metal, it grew it in 3, but all of those are just old cases with one more dose. In 6 that grew an oxide or a nitride, it grew no metal, but nothing else either. For 7 precursors, its temperatures of decomposition were a mean 219 K from the published ones (42% of the absolute temperature; +162 K with its sign), or 120 K (23%; +40 K) if their carbon can become graphite, against 85 K for guessing their median. Many of the published ones are only upper bounds, and one is disputed. On the old cases, which are no test of the changes, it grew the metal in 19 of the 24 that did (RPBE in 4, and rev-vdW-DF2 in 2 if every adsorbate crowds every other), and wrongly in 3 of the 11 that didn't. It was off by 78 K (16%; +58 K) in 18 lowest reported temperatures of growth, against 47 K for guessing, and by 267 K (50%; +255 K) in 8 of decomposition, or 126 K (24%; +37 K) with graphite, against 86 K. Temperatures outside 50 to 650 °C count as those ends, and without graphite 9 of the 15 precursors didn't decompose below 650 °C. Most of the processes that grew the metal burn the ligands of Ru, Rh or Ir, and none confirms the model's growth from a chloride, or of a silicide or an aluminide. The model also missed our pass mark on published processes for Co, Cu, Ni, Pt, W and four nitrides, with no silicide or aluminide among them. They were listed beforehand, but the model was then changed after runs on closely related cycles, and a few weren't calculated. In rev-vdW-DF2 it grew the metal in 13 of 15 that did (7 if every adsorbate crowds every other, and 4 in RPBE), though two of those were only a Cu precursor's own decomposition. The count stayed at 13 until more of nitrogen's steps were added, which made it 14, but that came after these results had been seen, so the gain is no test. It grew the metal in just 2 of 12 more that had been set aside as poorer tests. It grew a conducting nitride in 2 of 10 that did, and only from 450 °C. Of 28 that gave an oxide, another nitride or nothing, it wrongly grew the conductor in 11 (4 with that crowding), and nothing in 14. With O₂ or O₃ as the only co-reactant, all 12 processes of Co, Cu, Ni and W really gave oxides, but it gave the metal in 7. It was off by a mean 122 K (23% of the absolute temperature; +89 K with its sign) in 11 lowest reported temperatures of growth, most of all on the nitrides, against 79 K for guessing their median. In 11 temperatures of decomposition, many only bounds and none on Cu or Ni, it was off by 264 K (51%; +264 K), or 135 K (26%; +84 K) with graphite, against 66 K. Those figures count as 650 °C the 2 that didn't grow below that, and the 7 that didn't decompose (1 with graphite)."], "members": [{"member": "Mo₃Si(110)", "note": "No temperature can be given in RPBE. Any metal from the precursor by itself grows at this compound face's rates, though it would soon cover the face, so such growth may be false. The precursor's carbon has no sink in the model's main runs, so any that stays shuts the face, and limits the growth by assumption. A lack of deposition by the precursor alone, or a window's upper end, is therefore no sign that it's stable. In the other limit, if its carbon can also become graphite with no barrier, which may be too easy, the precursor alone first goes on depositing at 100 °C in rev-vdW-DF2. Only bare C atoms and chains become graphite, so any other fragments can jam the face, and delay that by over 100 K. Near or below the simulated amounts of N*, DFT's layers rebuild the face or react, so their saturation is unsure, and a real face may go on reacting.", "rev-vdW-DF2": 398.0, "r²SCAN+rVV10": 473.0, "optB88-vdW": 448.0}, {"member": "Mo₅Si₃(110)", "note": "No temperature can be given in RPBE. Any metal from the precursor by itself grows at this compound face's rates, though it would soon cover the face, so such growth may be false. The precursor's carbon has no sink in the model's main runs, so any that stays shuts the face, and limits the growth by assumption. A lack of deposition by the precursor alone, or a window's upper end, is therefore no sign that it's stable. In the other limit, if its carbon can also become graphite with no barrier, which may be too easy, the precursor alone first goes on depositing at 200 °C in rev-vdW-DF2. Only bare C atoms and chains become graphite, so any other fragments can jam the face, and delay that by over 100 K.", "rev-vdW-DF2": 473.0, "r²SCAN+rVV10": 498.0, "optB88-vdW": 473.0}, {"member": "hexagonal MoSi₂(10-11)", "note": "No temperature can be given in RPBE. Perhaps lower in rev-vdW-DF2 and optB88-vdW. Any metal from the precursor by itself grows at this compound face's rates, though it would soon cover the face, so such growth may be false. The precursor's carbon has no sink in the model's main runs, so any that stays shuts the face, and limits the growth by assumption. A lack of deposition by the precursor alone, or a window's upper end, is therefore no sign that it's stable. In the other limit, if its carbon can also become graphite with no barrier, which may be too easy, the precursor alone first goes on depositing at 50 °C in rev-vdW-DF2. Only bare C atoms and chains become graphite, so any other fragments can jam the face, and delay that by over 100 K. Near or below the simulated amounts of N*, DFT's layers rebuild the face or react, so their saturation is unsure, and a real face may go on reacting.", "rev-vdW-DF2": 323.0, "r²SCAN+rVV10": 348.0, "optB88-vdW": 323.0}, {"member": "tetragonal MoSi₂(110)", "note": "No temperature can be given in RPBE. Any metal from the precursor by itself grows at this compound face's rates, though it would soon cover the face, so such growth may be false. The precursor's carbon has no sink in the model's main runs, so any that stays shuts the face, and limits the growth by assumption. A lack of deposition by the precursor alone, or a window's upper end, is therefore no sign that it's stable. In the other limit, if its carbon can also become graphite with no barrier, which may be too easy, the precursor alone first goes on depositing at 225 °C in rev-vdW-DF2. Only bare C atoms and chains become graphite, so any other fragments can jam the face, and delay that by over 100 K.", "rev-vdW-DF2": 498.0, "r²SCAN+rVV10": 523.0, "optB88-vdW": 473.0}, {"member": "tetragonal MoSi₂(112)", "note": "No temperature can be given in RPBE. Any metal from the precursor by itself grows at this compound face's rates, though it would soon cover the face, so such growth may be false. The precursor's carbon has no sink in the model's main runs, so any that stays shuts the face, and limits the growth by assumption. A lack of deposition by the precursor alone, or a window's upper end, is therefore no sign that it's stable. In the other limit, if its carbon can also become graphite with no barrier, which may be too easy, the precursor alone first goes on depositing at 175 °C in rev-vdW-DF2. Only bare C atoms and chains become graphite, so any other fragments can jam the face, and delay that by over 100 K.", "rev-vdW-DF2": 448.0, "r²SCAN+rVV10": 498.0, "optB88-vdW": 448.0}], "agreement": {"margin": 25.0, "all methods": {"on_each_member's_sign": {"agree": 5, "disagree": 0}, "on_each_pair's_order": {"agree": 4, "disagree": 0, "too_close_to_tell": 6}}, "r²SCAN+rVV10 against rev-vdW-DF2": {"on_each_member's_sign": {"agree": 5, "disagree": 0}, "on_each_pair's_order": {"agree": 5, "disagree": 0, "too_close_to_tell": 5}, "mean_difference": 40.0, "mean_absolute_difference_as_percent_of_the_mean_size": 9.3, "mean_absolute_difference_in_changes_between_members_as_percent_of_their_mean_size": 29.4}, "optB88-vdW against rev-vdW-DF2": {"on_each_member's_sign": {"agree": 5, "disagree": 0}, "on_each_pair's_order": {"agree": 4, "disagree": 0, "too_close_to_tell": 6}, "mean_difference": 5.0, "mean_absolute_difference_as_percent_of_the_mean_size": 3.5, "mean_absolute_difference_in_changes_between_members_as_percent_of_their_mean_size": 35.3}}}, {"quantity": "the lowest temperature at which one dose of the precursor by itself leaves a C atom a nm² in broken ligands, in K", "methods_and_checks": ["Our own mean-field simulations of thermal ALD on one face of the film, every 25 °C from 50 to 650 °C, with rate constants from plane-wave DFT: rev-vdW-DF2's structures and vibrations, and each functional's single points. Doses are 10 Pa of the precursor for 2 s and 100 Pa of each co-reactant for 10 s. optB88-vdW is close kin to rev-vdW-DF2, and RPBE has no dispersion, which can give a molecule a false barrier to landing. The model has only the film's own surface and buries free carbon only where a quantity says so, so it can miss the decomposition that ends a real window. It assumes that by-products never return, so that an uphill cycle can run, that a dose of Si or B limits itself, and that just one layer of a compound film can react in a cycle, and mixes freely. It also assumes that H and a co-reactant's own species don't crowd the precursor's, though in DFT's layers they do. Many windows rest on that, so a note gives rev-vdW-DF2's value with shared crowding where it differs. Each cycle has its own list of steps, whose choice can change a carbon-bearing precursor's growth hundreds of times, and decide whether there is any. A full layer can jam, since a step's products need their whole size in it, which can give a false lack of growth. Growth can be very sensitive to those sizes: making one residue 7% smaller cut one cycle's a hundredfold, and giving fragments that differ only in H their own sizes, in place of one, moved some onsets by over 200 K, in several functionals alike. Growth counts as the film's where it's near its composition, the precursor doesn't go on depositing with its residues, and no one foreign solid stays favoured, with over one atom a nm² of its foreign elements on the face, through all the doses (in unlimited growth, the precursor's) of the last cycle, or of most of the last ones where they swing. One usually is after some dose, so a real film may be impure. Growth doesn't count as self-limited where a longer dose of the precursor, or of a co-reactant with Al or Zn, was found to raise the deposit steeply, to several layers. All four functionals put every checked deposition from a halide, a carbonyl or RuO4 too far uphill, by about half of its enthalpy's mean size, so a lack of growth, or etching, may be false even where they agree. This model missed our pass mark against published processes (70% of each outcome right, and temperatures within 50 K, better than guessing their median and 75% in order). So did an earlier version, whose cases guided its changes. It ran at its own doses, on flat faces, and is fitted to no case, but wasn't built blind to any. Growth counted, self-limited or not, at any temperature that the paper tried, unless one foreign solid stayed favoured. The figures are rev-vdW-DF2's. Its new cases are too few for a pass. Of 6 processes that grew the metal, it grew it in 3, but all of those are just old cases with one more dose. In 6 that grew an oxide or a nitride, it grew no metal, but nothing else either. For 7 precursors, its temperatures of decomposition were a mean 219 K from the published ones (42% of the absolute temperature; +162 K with its sign), or 120 K (23%; +40 K) if their carbon can become graphite, against 85 K for guessing their median. Many of the published ones are only upper bounds, and one is disputed. On the old cases, which are no test of the changes, it grew the metal in 19 of the 24 that did (RPBE in 4, and rev-vdW-DF2 in 2 if every adsorbate crowds every other), and wrongly in 3 of the 11 that didn't. It was off by 78 K (16%; +58 K) in 18 lowest reported temperatures of growth, against 47 K for guessing, and by 267 K (50%; +255 K) in 8 of decomposition, or 126 K (24%; +37 K) with graphite, against 86 K. Temperatures outside 50 to 650 °C count as those ends, and without graphite 9 of the 15 precursors didn't decompose below 650 °C. Most of the processes that grew the metal burn the ligands of Ru, Rh or Ir, and none confirms the model's growth from a chloride, or of a silicide or an aluminide. The model also missed our pass mark on published processes for Co, Cu, Ni, Pt, W and four nitrides, with no silicide or aluminide among them. They were listed beforehand, but the model was then changed after runs on closely related cycles, and a few weren't calculated. In rev-vdW-DF2 it grew the metal in 13 of 15 that did (7 if every adsorbate crowds every other, and 4 in RPBE), though two of those were only a Cu precursor's own decomposition. The count stayed at 13 until more of nitrogen's steps were added, which made it 14, but that came after these results had been seen, so the gain is no test. It grew the metal in just 2 of 12 more that had been set aside as poorer tests. It grew a conducting nitride in 2 of 10 that did, and only from 450 °C. Of 28 that gave an oxide, another nitride or nothing, it wrongly grew the conductor in 11 (4 with that crowding), and nothing in 14. With O₂ or O₃ as the only co-reactant, all 12 processes of Co, Cu, Ni and W really gave oxides, but it gave the metal in 7. It was off by a mean 122 K (23% of the absolute temperature; +89 K with its sign) in 11 lowest reported temperatures of growth, most of all on the nitrides, against 79 K for guessing their median. In 11 temperatures of decomposition, many only bounds and none on Cu or Ni, it was off by 264 K (51%; +264 K), or 135 K (26%; +84 K) with graphite, against 66 K. Those figures count as 650 °C the 2 that didn't grow below that, and the 7 that didn't decompose (1 with graphite)."], "members": [{"member": "Mo₃Si(110)", "note": "None up to 923 K in RPBE. Perhaps lower in rev-vdW-DF2, r²SCAN+rVV10 and optB88-vdW. Any metal from the precursor by itself grows at this compound face's rates, though it would soon cover the face, so such growth may be false. The precursor's carbon has no sink in the model's main runs, so any that stays shuts the face, and limits the growth by assumption. A lack of deposition by the precursor alone, or a window's upper end, is therefore no sign that it's stable. In the other limit, if its carbon can also become graphite with no barrier, which may be too easy, the precursor alone first goes on depositing at 100 °C in rev-vdW-DF2. Only bare C atoms and chains become graphite, so any other fragments can jam the face, and delay that by over 100 K. Near or below the simulated amounts of N*, DFT's layers rebuild the face or react, so their saturation is unsure, and a real face may go on reacting.", "r²SCAN+rVV10": 323.0, "optB88-vdW": 323.0}, {"member": "Mo₅Si₃(110)", "note": "None up to 923 K in RPBE. Perhaps lower in rev-vdW-DF2, r²SCAN+rVV10 and optB88-vdW. Any metal from the precursor by itself grows at this compound face's rates, though it would soon cover the face, so such growth may be false. The precursor's carbon has no sink in the model's main runs, so any that stays shuts the face, and limits the growth by assumption. A lack of deposition by the precursor alone, or a window's upper end, is therefore no sign that it's stable. In the other limit, if its carbon can also become graphite with no barrier, which may be too easy, the precursor alone first goes on depositing at 200 °C in rev-vdW-DF2. Only bare C atoms and chains become graphite, so any other fragments can jam the face, and delay that by over 100 K.", "r²SCAN+rVV10": 323.0, "optB88-vdW": 323.0}, {"member": "hexagonal MoSi₂(10-11)", "note": "None up to 923 K in RPBE. Perhaps lower in rev-vdW-DF2, r²SCAN+rVV10 and optB88-vdW. With shared crowding, none. Any metal from the precursor by itself grows at this compound face's rates, though it would soon cover the face, so such growth may be false. The precursor's carbon has no sink in the model's main runs, so any that stays shuts the face, and limits the growth by assumption. A lack of deposition by the precursor alone, or a window's upper end, is therefore no sign that it's stable. In the other limit, if its carbon can also become graphite with no barrier, which may be too easy, the precursor alone first goes on depositing at 50 °C in rev-vdW-DF2. Only bare C atoms and chains become graphite, so any other fragments can jam the face, and delay that by over 100 K. Near or below the simulated amounts of N*, DFT's layers rebuild the face or react, so their saturation is unsure, and a real face may go on reacting.", "r²SCAN+rVV10": 323.0, "optB88-vdW": 323.0}, {"member": "tetragonal MoSi₂(110)", "note": "None up to 923 K in RPBE. Perhaps lower in rev-vdW-DF2, r²SCAN+rVV10 and optB88-vdW. Any metal from the precursor by itself grows at this compound face's rates, though it would soon cover the face, so such growth may be false. The precursor's carbon has no sink in the model's main runs, so any that stays shuts the face, and limits the growth by assumption. A lack of deposition by the precursor alone, or a window's upper end, is therefore no sign that it's stable. In the other limit, if its carbon can also become graphite with no barrier, which may be too easy, the precursor alone first goes on depositing at 225 °C in rev-vdW-DF2. Only bare C atoms and chains become graphite, so any other fragments can jam the face, and delay that by over 100 K.", "r²SCAN+rVV10": 323.0, "optB88-vdW": 323.0}, {"member": "tetragonal MoSi₂(112)", "note": "None up to 923 K in RPBE. Perhaps lower in rev-vdW-DF2, r²SCAN+rVV10 and optB88-vdW. With shared crowding, none. Any metal from the precursor by itself grows at this compound face's rates, though it would soon cover the face, so such growth may be false. The precursor's carbon has no sink in the model's main runs, so any that stays shuts the face, and limits the growth by assumption. A lack of deposition by the precursor alone, or a window's upper end, is therefore no sign that it's stable. In the other limit, if its carbon can also become graphite with no barrier, which may be too easy, the precursor alone first goes on depositing at 175 °C in rev-vdW-DF2. Only bare C atoms and chains become graphite, so any other fragments can jam the face, and delay that by over 100 K.", "r²SCAN+rVV10": 323.0, "optB88-vdW": 323.0}]}, {"quantity": "the lowest temperature at which the precursor by itself goes on depositing if its carbon can also become graphite with no barrier, in K", "methods_and_checks": ["Our own mean-field simulations of thermal ALD on one face of the film, every 25 °C from 50 to 650 °C, with rate constants from plane-wave DFT: rev-vdW-DF2's structures and vibrations, and each functional's single points. Doses are 10 Pa of the precursor for 2 s and 100 Pa of each co-reactant for 10 s. optB88-vdW is close kin to rev-vdW-DF2, and RPBE has no dispersion, which can give a molecule a false barrier to landing. The model has only the film's own surface and buries free carbon only where a quantity says so, so it can miss the decomposition that ends a real window. It assumes that by-products never return, so that an uphill cycle can run, that a dose of Si or B limits itself, and that just one layer of a compound film can react in a cycle, and mixes freely. It also assumes that H and a co-reactant's own species don't crowd the precursor's, though in DFT's layers they do. Many windows rest on that, so a note gives rev-vdW-DF2's value with shared crowding where it differs. Each cycle has its own list of steps, whose choice can change a carbon-bearing precursor's growth hundreds of times, and decide whether there is any. A full layer can jam, since a step's products need their whole size in it, which can give a false lack of growth. Growth can be very sensitive to those sizes: making one residue 7% smaller cut one cycle's a hundredfold, and giving fragments that differ only in H their own sizes, in place of one, moved some onsets by over 200 K, in several functionals alike. Growth counts as the film's where it's near its composition, the precursor doesn't go on depositing with its residues, and no one foreign solid stays favoured, with over one atom a nm² of its foreign elements on the face, through all the doses (in unlimited growth, the precursor's) of the last cycle, or of most of the last ones where they swing. One usually is after some dose, so a real film may be impure. Growth doesn't count as self-limited where a longer dose of the precursor, or of a co-reactant with Al or Zn, was found to raise the deposit steeply, to several layers. All four functionals put every checked deposition from a halide, a carbonyl or RuO4 too far uphill, by about half of its enthalpy's mean size, so a lack of growth, or etching, may be false even where they agree. This model missed our pass mark against published processes (70% of each outcome right, and temperatures within 50 K, better than guessing their median and 75% in order). So did an earlier version, whose cases guided its changes. It ran at its own doses, on flat faces, and is fitted to no case, but wasn't built blind to any. Growth counted, self-limited or not, at any temperature that the paper tried, unless one foreign solid stayed favoured. The figures are rev-vdW-DF2's. Its new cases are too few for a pass. Of 6 processes that grew the metal, it grew it in 3, but all of those are just old cases with one more dose. In 6 that grew an oxide or a nitride, it grew no metal, but nothing else either. For 7 precursors, its temperatures of decomposition were a mean 219 K from the published ones (42% of the absolute temperature; +162 K with its sign), or 120 K (23%; +40 K) if their carbon can become graphite, against 85 K for guessing their median. Many of the published ones are only upper bounds, and one is disputed. On the old cases, which are no test of the changes, it grew the metal in 19 of the 24 that did (RPBE in 4, and rev-vdW-DF2 in 2 if every adsorbate crowds every other), and wrongly in 3 of the 11 that didn't. It was off by 78 K (16%; +58 K) in 18 lowest reported temperatures of growth, against 47 K for guessing, and by 267 K (50%; +255 K) in 8 of decomposition, or 126 K (24%; +37 K) with graphite, against 86 K. Temperatures outside 50 to 650 °C count as those ends, and without graphite 9 of the 15 precursors didn't decompose below 650 °C. Most of the processes that grew the metal burn the ligands of Ru, Rh or Ir, and none confirms the model's growth from a chloride, or of a silicide or an aluminide. The model also missed our pass mark on published processes for Co, Cu, Ni, Pt, W and four nitrides, with no silicide or aluminide among them. They were listed beforehand, but the model was then changed after runs on closely related cycles, and a few weren't calculated. In rev-vdW-DF2 it grew the metal in 13 of 15 that did (7 if every adsorbate crowds every other, and 4 in RPBE), though two of those were only a Cu precursor's own decomposition. The count stayed at 13 until more of nitrogen's steps were added, which made it 14, but that came after these results had been seen, so the gain is no test. It grew the metal in just 2 of 12 more that had been set aside as poorer tests. It grew a conducting nitride in 2 of 10 that did, and only from 450 °C. Of 28 that gave an oxide, another nitride or nothing, it wrongly grew the conductor in 11 (4 with that crowding), and nothing in 14. With O₂ or O₃ as the only co-reactant, all 12 processes of Co, Cu, Ni and W really gave oxides, but it gave the metal in 7. It was off by a mean 122 K (23% of the absolute temperature; +89 K with its sign) in 11 lowest reported temperatures of growth, most of all on the nitrides, against 79 K for guessing their median. In 11 temperatures of decomposition, many only bounds and none on Cu or Ni, it was off by 264 K (51%; +264 K), or 135 K (26%; +84 K) with graphite, against 66 K. Those figures count as 650 °C the 2 that didn't grow below that, and the 7 that didn't decompose (1 with graphite)."], "members": [{"member": "Mo₃Si(110)", "note": "No temperature can be given in RPBE. With shared crowding, 423 K. Any metal from the precursor by itself grows at this compound face's rates, though it would soon cover the face, so such growth may be false. The precursor's carbon has no sink in the model's main runs, so any that stays shuts the face, and limits the growth by assumption. A lack of deposition by the precursor alone, or a window's upper end, is therefore no sign that it's stable. In the other limit, if its carbon can also become graphite with no barrier, which may be too easy, the precursor alone first goes on depositing at 100 °C in rev-vdW-DF2. Only bare C atoms and chains become graphite, so any other fragments can jam the face, and delay that by over 100 K. Near or below the simulated amounts of N*, DFT's layers rebuild the face or react, so their saturation is unsure, and a real face may go on reacting.", "r²SCAN+rVV10": 448.0}, {"member": "Mo₅Si₃(110)", "note": "No temperature can be given in RPBE. Any metal from the precursor by itself grows at this compound face's rates, though it would soon cover the face, so such growth may be false. The precursor's carbon has no sink in the model's main runs, so any that stays shuts the face, and limits the growth by assumption. A lack of deposition by the precursor alone, or a window's upper end, is therefore no sign that it's stable. In the other limit, if its carbon can also become graphite with no barrier, which may be too easy, the precursor alone first goes on depositing at 200 °C in rev-vdW-DF2. Only bare C atoms and chains become graphite, so any other fragments can jam the face, and delay that by over 100 K.", "rev-vdW-DF2": 473.0, "r²SCAN+rVV10": 498.0, "optB88-vdW": 473.0}, {"member": "hexagonal MoSi₂(10-11)", "note": "No temperature can be given in RPBE. Perhaps lower in rev-vdW-DF2 and optB88-vdW. Any metal from the precursor by itself grows at this compound face's rates, though it would soon cover the face, so such growth may be false. The precursor's carbon has no sink in the model's main runs, so any that stays shuts the face, and limits the growth by assumption. A lack of deposition by the precursor alone, or a window's upper end, is therefore no sign that it's stable. In the other limit, if its carbon can also become graphite with no barrier, which may be too easy, the precursor alone first goes on depositing at 50 °C in rev-vdW-DF2. Only bare C atoms and chains become graphite, so any other fragments can jam the face, and delay that by over 100 K. Near or below the simulated amounts of N*, DFT's layers rebuild the face or react, so their saturation is unsure, and a real face may go on reacting.", "rev-vdW-DF2": 323.0, "r²SCAN+rVV10": 348.0, "optB88-vdW": 323.0}, {"member": "tetragonal MoSi₂(110)", "note": "No temperature can be given in RPBE. Any metal from the precursor by itself grows at this compound face's rates, though it would soon cover the face, so such growth may be false. The precursor's carbon has no sink in the model's main runs, so any that stays shuts the face, and limits the growth by assumption. A lack of deposition by the precursor alone, or a window's upper end, is therefore no sign that it's stable. In the other limit, if its carbon can also become graphite with no barrier, which may be too easy, the precursor alone first goes on depositing at 225 °C in rev-vdW-DF2. Only bare C atoms and chains become graphite, so any other fragments can jam the face, and delay that by over 100 K.", "rev-vdW-DF2": 498.0, "r²SCAN+rVV10": 523.0, "optB88-vdW": 473.0}, {"member": "tetragonal MoSi₂(112)", "note": "No temperature can be given in RPBE. Any metal from the precursor by itself grows at this compound face's rates, though it would soon cover the face, so such growth may be false. The precursor's carbon has no sink in the model's main runs, so any that stays shuts the face, and limits the growth by assumption. A lack of deposition by the precursor alone, or a window's upper end, is therefore no sign that it's stable. In the other limit, if its carbon can also become graphite with no barrier, which may be too easy, the precursor alone first goes on depositing at 175 °C in rev-vdW-DF2. Only bare C atoms and chains become graphite, so any other fragments can jam the face, and delay that by over 100 K.", "rev-vdW-DF2": 448.0, "r²SCAN+rVV10": 498.0, "optB88-vdW": 448.0}]}, {"quantity": "the width of the film's window of self-limited growth up to 400 °C, in K (25 for each temperature in it)", "methods_and_checks": ["Our own mean-field simulations of thermal ALD on one face of the film, every 25 °C from 50 to 650 °C, with rate constants from plane-wave DFT: rev-vdW-DF2's structures and vibrations, and each functional's single points. Doses are 10 Pa of the precursor for 2 s and 100 Pa of each co-reactant for 10 s. optB88-vdW is close kin to rev-vdW-DF2, and RPBE has no dispersion, which can give a molecule a false barrier to landing. The model has only the film's own surface and buries free carbon only where a quantity says so, so it can miss the decomposition that ends a real window. It assumes that by-products never return, so that an uphill cycle can run, that a dose of Si or B limits itself, and that just one layer of a compound film can react in a cycle, and mixes freely. It also assumes that H and a co-reactant's own species don't crowd the precursor's, though in DFT's layers they do. Many windows rest on that, so a note gives rev-vdW-DF2's value with shared crowding where it differs. Each cycle has its own list of steps, whose choice can change a carbon-bearing precursor's growth hundreds of times, and decide whether there is any. A full layer can jam, since a step's products need their whole size in it, which can give a false lack of growth. Growth can be very sensitive to those sizes: making one residue 7% smaller cut one cycle's a hundredfold, and giving fragments that differ only in H their own sizes, in place of one, moved some onsets by over 200 K, in several functionals alike. Growth counts as the film's where it's near its composition, the precursor doesn't go on depositing with its residues, and no one foreign solid stays favoured, with over one atom a nm² of its foreign elements on the face, through all the doses (in unlimited growth, the precursor's) of the last cycle, or of most of the last ones where they swing. One usually is after some dose, so a real film may be impure. Growth doesn't count as self-limited where a longer dose of the precursor, or of a co-reactant with Al or Zn, was found to raise the deposit steeply, to several layers. All four functionals put every checked deposition from a halide, a carbonyl or RuO4 too far uphill, by about half of its enthalpy's mean size, so a lack of growth, or etching, may be false even where they agree. This model missed our pass mark against published processes (70% of each outcome right, and temperatures within 50 K, better than guessing their median and 75% in order). So did an earlier version, whose cases guided its changes. It ran at its own doses, on flat faces, and is fitted to no case, but wasn't built blind to any. Growth counted, self-limited or not, at any temperature that the paper tried, unless one foreign solid stayed favoured. The figures are rev-vdW-DF2's. Its new cases are too few for a pass. Of 6 processes that grew the metal, it grew it in 3, but all of those are just old cases with one more dose. In 6 that grew an oxide or a nitride, it grew no metal, but nothing else either. For 7 precursors, its temperatures of decomposition were a mean 219 K from the published ones (42% of the absolute temperature; +162 K with its sign), or 120 K (23%; +40 K) if their carbon can become graphite, against 85 K for guessing their median. Many of the published ones are only upper bounds, and one is disputed. On the old cases, which are no test of the changes, it grew the metal in 19 of the 24 that did (RPBE in 4, and rev-vdW-DF2 in 2 if every adsorbate crowds every other), and wrongly in 3 of the 11 that didn't. It was off by 78 K (16%; +58 K) in 18 lowest reported temperatures of growth, against 47 K for guessing, and by 267 K (50%; +255 K) in 8 of decomposition, or 126 K (24%; +37 K) with graphite, against 86 K. Temperatures outside 50 to 650 °C count as those ends, and without graphite 9 of the 15 precursors didn't decompose below 650 °C. Most of the processes that grew the metal burn the ligands of Ru, Rh or Ir, and none confirms the model's growth from a chloride, or of a silicide or an aluminide. The model also missed our pass mark on published processes for Co, Cu, Ni, Pt, W and four nitrides, with no silicide or aluminide among them. They were listed beforehand, but the model was then changed after runs on closely related cycles, and a few weren't calculated. In rev-vdW-DF2 it grew the metal in 13 of 15 that did (7 if every adsorbate crowds every other, and 4 in RPBE), though two of those were only a Cu precursor's own decomposition. The count stayed at 13 until more of nitrogen's steps were added, which made it 14, but that came after these results had been seen, so the gain is no test. It grew the metal in just 2 of 12 more that had been set aside as poorer tests. It grew a conducting nitride in 2 of 10 that did, and only from 450 °C. Of 28 that gave an oxide, another nitride or nothing, it wrongly grew the conductor in 11 (4 with that crowding), and nothing in 14. With O₂ or O₃ as the only co-reactant, all 12 processes of Co, Cu, Ni and W really gave oxides, but it gave the metal in 7. It was off by a mean 122 K (23% of the absolute temperature; +89 K with its sign) in 11 lowest reported temperatures of growth, most of all on the nitrides, against 79 K for guessing their median. In 11 temperatures of decomposition, many only bounds and none on Cu or Ni, it was off by 264 K (51%; +264 K), or 135 K (26%; +84 K) with graphite, against 66 K. Those figures count as 650 °C the 2 that didn't grow below that, and the 7 that didn't decompose (1 with graphite)."], "members": [{"member": "Mo₃Si(110)", "note": "Any metal from the precursor by itself grows at this compound face's rates, though it would soon cover the face, so such growth may be false. The precursor's carbon has no sink in the model's main runs, so any that stays shuts the face, and limits the growth by assumption. A lack of deposition by the precursor alone, or a window's upper end, is therefore no sign that it's stable. In the other limit, if its carbon can also become graphite with no barrier, which may be too easy, the precursor alone first goes on depositing at 100 °C in rev-vdW-DF2. Only bare C atoms and chains become graphite, so any other fragments can jam the face, and delay that by over 100 K. Growth counts as self-limited at 225 and 375 to 525 °C in rev-vdW-DF2; 300 and 450 to 625 °C in r²SCAN+rVV10; 150 and 275 to 450 °C in optB88-vdW, though it's unlimited at a lower temperature. Only thresholds tell the two apart, so it may still rise in step with the dose. Near or below the simulated amounts of N*, DFT's layers rebuild the face or react, so their saturation is unsure, and a real face may go on reacting.", "rev-vdW-DF2": 0.0, "r²SCAN+rVV10": 0.0, "optB88-vdW": 0.0, "RPBE": 0.0}, {"member": "Mo₅Si₃(110)", "note": "Any metal from the precursor by itself grows at this compound face's rates, though it would soon cover the face, so such growth may be false. The precursor's carbon has no sink in the model's main runs, so any that stays shuts the face, and limits the growth by assumption. A lack of deposition by the precursor alone, or a window's upper end, is therefore no sign that it's stable. In the other limit, if its carbon can also become graphite with no barrier, which may be too easy, the precursor alone first goes on depositing at 200 °C in rev-vdW-DF2. Only bare C atoms and chains become graphite, so any other fragments can jam the face, and delay that by over 100 K.", "rev-vdW-DF2": 0.0, "r²SCAN+rVV10": 0.0, "optB88-vdW": 0.0, "RPBE": 0.0}, {"member": "hexagonal MoSi₂(10-11)", "note": "Any metal from the precursor by itself grows at this compound face's rates, though it would soon cover the face, so such growth may be false. The precursor's carbon has no sink in the model's main runs, so any that stays shuts the face, and limits the growth by assumption. A lack of deposition by the precursor alone, or a window's upper end, is therefore no sign that it's stable. In the other limit, if its carbon can also become graphite with no barrier, which may be too easy, the precursor alone first goes on depositing at 50 °C in rev-vdW-DF2. Only bare C atoms and chains become graphite, so any other fragments can jam the face, and delay that by over 100 K. Near or below the simulated amounts of N*, DFT's layers rebuild the face or react, so their saturation is unsure, and a real face may go on reacting.", "rev-vdW-DF2": 0.0, "r²SCAN+rVV10": 0.0, "optB88-vdW": 0.0, "RPBE": 0.0}, {"member": "tetragonal MoSi₂(110)", "note": "Any metal from the precursor by itself grows at this compound face's rates, though it would soon cover the face, so such growth may be false. The precursor's carbon has no sink in the model's main runs, so any that stays shuts the face, and limits the growth by assumption. A lack of deposition by the precursor alone, or a window's upper end, is therefore no sign that it's stable. In the other limit, if its carbon can also become graphite with no barrier, which may be too easy, the precursor alone first goes on depositing at 225 °C in rev-vdW-DF2. Only bare C atoms and chains become graphite, so any other fragments can jam the face, and delay that by over 100 K. Growth counts as self-limited at 525 to 575 °C in rev-vdW-DF2; 525 to 625 °C in r²SCAN+rVV10; 475 to 525 °C in optB88-vdW, though it's unlimited at a lower temperature. Only thresholds tell the two apart, so it may still rise in step with the dose. Up to 400 °C the film is etched as MoCl4 in only some functionals (400 °C in RPBE), so that may be their error.", "rev-vdW-DF2": 0.0, "r²SCAN+rVV10": 0.0, "optB88-vdW": 0.0, "RPBE": 0.0}, {"member": "tetragonal MoSi₂(112)", "note": "Any metal from the precursor by itself grows at this compound face's rates, though it would soon cover the face, so such growth may be false. The precursor's carbon has no sink in the model's main runs, so any that stays shuts the face, and limits the growth by assumption. A lack of deposition by the precursor alone, or a window's upper end, is therefore no sign that it's stable. In the other limit, if its carbon can also become graphite with no barrier, which may be too easy, the precursor alone first goes on depositing at 175 °C in rev-vdW-DF2. Only bare C atoms and chains become graphite, so any other fragments can jam the face, and delay that by over 100 K.", "rev-vdW-DF2": 0.0, "r²SCAN+rVV10": 0.0, "optB88-vdW": 0.0, "RPBE": 0.0}], "agreement": {"margin": 25.0, "all methods but RPBE": {"on_each_member's_sign": {"agree": 0, "disagree": 0, "too_close_to_tell": 5}, "on_each_pair's_order": {"agree": 0, "disagree": 0, "too_close_to_tell": 10}}, "all methods": {"on_each_member's_sign": {"agree": 0, "disagree": 0, "too_close_to_tell": 5}, "on_each_pair's_order": {"agree": 0, "disagree": 0, "too_close_to_tell": 10}}, "r²SCAN+rVV10 against rev-vdW-DF2": {"on_each_member's_sign": {"agree": 0, "disagree": 0, "too_close_to_tell": 5}, "on_each_pair's_order": {"agree": 0, "disagree": 0, "too_close_to_tell": 10}, "mean_difference": 0.0, "mean_absolute_difference_as_percent_of_the_mean_size": null, "mean_absolute_difference_in_changes_between_members_as_percent_of_their_mean_size": null}, "optB88-vdW against rev-vdW-DF2": {"on_each_member's_sign": {"agree": 0, "disagree": 0, "too_close_to_tell": 5}, "on_each_pair's_order": {"agree": 0, "disagree": 0, "too_close_to_tell": 10}, "mean_difference": 0.0, "mean_absolute_difference_as_percent_of_the_mean_size": null, "mean_absolute_difference_in_changes_between_members_as_percent_of_their_mean_size": null}, "RPBE against rev-vdW-DF2": {"on_each_member's_sign": {"agree": 0, "disagree": 0, "too_close_to_tell": 5}, "on_each_pair's_order": {"agree": 0, "disagree": 0, "too_close_to_tell": 10}, "mean_difference": 0.0, "mean_absolute_difference_as_percent_of_the_mean_size": null, "mean_absolute_difference_in_changes_between_members_as_percent_of_their_mean_size": null}}}]}